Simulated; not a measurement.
{"material": "P-3m1 La₂O₂Se(0001) on Pnma GeS(001)", "family": "junctions of semiconductors and insulators", "design": {"substrate": "GeS", "film": "La2O2Se", "fit": 1}, "method": "One abrupt interface between two stoichiometric slabs in vacuum, at 0 K, with the film strained to the substrate. Indices are on the axes of each space group's standard setting. Each crystal was relaxed beforehand in r²SCAN+rVV10 in VASP. The learned potential PET-MAD ranked its faces and endings, and with D3 chose the arrangement, and but for magnetic metals and some other magnets set the film's thinning and inner displacements and each slab's far face, which DFT holds as they are. r²SCAN+rVV10 in our DFT code (PAW, 480 eV, dipole correction) relaxed up to 6 Å on each side of the interface, and the same atoms of each slab alone, for up to three pairs of endings. The values are those of the pair with the highest work of separation less the cost of its two cuts, which is the potential's less what the bare slabs gain in DFT. Band edges are those of the unstrained bulk crystals in HSE06, plus any spin–orbit shift from r²SCAN in VASP, lined up by the atoms' potentials in each slab's middle, and followed to the interface along any field there.", "check_against_measurements": {"summary": "The valence offsets were compared with published measurements on 103 pairs, whatever face was measured, and the conduction offsets on 40, many of them derived from measured gaps. They were 0.91 and 0.93 eV off (root mean square). Half of the valence offsets were within 0.38 eV, but 19 missed by over 1 eV, and the worst by 3.9 eV. Sorted afterwards, those with a face that is said to be made neutral by a partly filled plane, or with a warning of a field, did no better than predicting no change, and those with a gap of over 6 eV were about 1.2 eV off. The work and the dipole are unchecked. About a fifth of the library was added after this comparison: most of its magnets, ordered alloys and semimetals, every crystal of over 24 atoms, and those with Pr, Nd or a noble gas.", "properties": {"valence offset": {"bar": "missed, with a mean error in a change of 0.92 eV, against a bar of 0.35 and 1.76 for predicting no change", "least_change_taken_as_resolved": "0.95 eV"}, "conduction offset": {"bar": "missed, with a mean error in a change of 0.70 eV, against a bar of 0.35 and 1.42 for predicting no change", "least_change_taken_as_resolved": "0.95 eV"}}}, "warnings": ["Nothing tests how far the two crystals would react in time, or whether this interface could be grown. Other faces, endings or oxygen contents can give very different values."], "substrate": {"formula": "GeS", "space_group": "Pnma", "lattice_lengths_A": [10.519, 3.602, 4.409], "face": "(001)", "cells_in_the_ending": 1, "outer_planes_before_relaxing": "Ge, S₂ at 1.6 Å, Ge at 2.2 Å", "on_the_relaxed_bare_face": "each element's outermost atom lies at a depth of 0.0 Å for Ge and 1.2 Å for S", "hse06_gap_eV": 1.69, "r2scan_rvv10_gap_without_spin_orbit_coupling_eV": 1.3, "spin_orbit_coupling_included": true, "bare_ionisation_energy_eV": 5.12, "bare_electron_affinity_eV": 3.43}, "film": {"formula": "La2O2Se", "space_group": "P-3m1", "lattice_lengths_A": [4.074, 4.074, 7.153], "face": "(0001)", "cells_in_the_ending": 1, "outer_planes_before_relaxing": "O, La at 0.6 Å, Se at 2.7 Å", "on_the_relaxed_bare_face": "each element's outermost atom lies at a depth of 0.0 Å for O, 0.6 Å for La and 2.6 Å for Se", "note": "The lattice lengths are the unstrained crystal's, and the bare levels the strained film's.", "hse06_gap_eV": 3.26, "r2scan_rvv10_gap_without_spin_orbit_coupling_eV": 2.71, "spin_orbit_coupling_included": true, "bare_ionisation_energy_eV": 4.84, "bare_electron_affinity_eV": 1.58}, "fit": "5 cells of La₂O₂Se(0001) on 2 of GeS(001), with [1-100] along [010], in 75.8 Å² and 155 atoms; the film is strained by +3.3% and +2.1% in the plane and −2.1% along its normal", "values": {"valence_offset_eV": -1.23, "conduction_offset_eV": 0.34, "work_of_separation_J_per_m2": 0.57, "shortest_distance_across_A": 1.86, "interface_dipole_eV": -1.5, "alignment": "straddling (type I), with the lower conduction edge in GeS and the higher valence edge in GeS"}, "standard_errors": {}, "definitions": {"valence_offset_eV": "The film's valence edge less the substrate's.", "conduction_offset_eV": "The film's conduction edge less the substrate's.", "work_of_separation_J_per_m2": "The energy to part the interface into two relaxed slabs, with the film still strained.", "shortest_distance_across_A": "The shortest distance between an atom of the substrate and one of the film.", "interface_dipole_eV": "How far joining raises the film's levels against the substrate's, from where a common vacuum level puts them."}, "search": ["the learned potential PET-MAD, with D3's dispersion, relaxed 32 placings, and has a work of separation of 0.58 J/m² for this one", "GeS ends, before relaxing and in one cell of its face, in Ge, S₂ at 1.6 Å, Ge at 2.2 Å", "La₂O₂Se ends, before relaxing and in one cell of its face, in O, La at 0.6 Å, Se at 2.7 Å"], "other_endings": [], "bonding": "shortest distance across 1.86 Å (O–Ge, the film's atom first); contacts within 1.17 times their covalent radii and 0.7 Å of both atoms' shortest: O–Ge 2.6 per nm² at 1.86–1.89 Å, La–S 2.6 per nm² at 3.10–3.18 Å", "structure": {"cell_A": [[-7.204, 0.0, 0.0], [-3.602, -10.519, 0.0], [0.0, 0.0, 57.6]], "symbols": "Ge S S Ge Ge S S Ge Ge S S Ge Ge S S Ge Ge S S Ge Ge S S Ge Ge S S Ge Ge S S Ge Ge S S Ge Ge S S Ge Ge S S Ge Ge S S Ge Ge S S Ge Ge S S Ge Ge S S Ge Ge S S Ge Ge S S Ge Ge S S Ge Ge S S Ge Ge S S Ge O La Se La O O La Se La O O La Se La O O La Se La O O La Se La O O La Se La O O La Se La O O La Se La O O La Se La O O La Se La O O La Se La O O La Se La O O La Se La O O La Se La O O La Se La O", "substrate_atoms": 80, "positions_from_the_learned_potential_A": [[-4.5, -10.05, 7.24], [-6.3, -9.04, 8.51], [-4.5, -1.59, 8.52], [-6.31, -6.6, 9.0], [-6.3, -1.27, 10.12], [-4.5, -6.89, 10.58], [-6.3, -3.63, 10.7], [-4.5, -9.26, 11.31], [-4.5, -3.94, 12.3], [-6.3, -8.91, 12.89], [-4.5, -1.59, 13.0], [-6.3, -6.56, 13.55], [-6.3, -1.3, 14.6], [-4.5, -6.85, 15.15], [-6.3, -3.66, 15.21], [-4.5, -9.22, 15.76], [-4.5, -3.96, 16.8], [-6.3, -8.92, 17.35], [-4.5, -1.59, 17.41], [-6.3, -6.56, 17.96], [-6.3, -1.3, 19.01], [-4.5, -6.85, 19.56], [-6.3, -3.66, 19.62], [-4.5, -9.22, 20.17], [-4.5, -3.96, 21.21], [-6.3, -8.92, 21.76], [-4.5, -1.59, 21.82], [-6.3, -6.56, 22.37], [-6.3, -1.3, 23.42], [-4.51, -6.86, 23.99], [-6.32, -3.65, 24.14], [-4.5, -9.23, 24.63], [-4.53, -3.96, 25.73], [-6.33, -9.0, 26.25], [-4.46, -1.54, 26.32], [-6.2, -6.72, 27.04], [-6.34, -1.34, 27.85], [-4.42, -7.26, 28.53], [-6.37, -3.67, 27.99], [-5.19, -4.21, 29.84], [-8.1, -10.05, 7.24], [-9.9, -9.04, 8.51], [-0.9, -1.59, 8.52], [-2.7, -6.6, 9.0], [-2.7, -1.27, 10.12], [-8.11, -6.89, 10.58], [-2.7, -3.63, 10.7], [-8.1, -9.26, 11.31], [-8.1, -3.94, 12.3], [-9.9, -8.91, 12.89], [-0.9, -1.59, 13.0], [-2.7, -6.56, 13.55], [-2.7, -1.3, 14.6], [-8.1, -6.85, 15.15], [-2.7, -3.66, 15.21], [-8.1, -9.22, 15.76], [-8.1, -3.96, 16.8], [-9.91, -8.92, 17.35], [-0.9, -1.59, 17.41], [-2.7, -6.56, 17.96], [-2.7, -1.3, 19.01], [-8.1, -6.85, 19.56], [-2.7, -3.66, 19.62], [-8.1, -9.22, 20.17], [-8.1, -3.96, 21.21], [-9.91, -8.92, 21.76], [-0.9, -1.59, 21.82], [-2.7, -6.56, 22.37], [-2.7, -1.3, 23.42], [-8.1, -6.85, 23.97], [-2.73, -3.63, 23.99], [-8.1, -9.22, 24.59], [-8.21, -4.01, 25.62], [-9.86, -8.97, 26.2], [-0.99, -1.58, 26.33], [-2.77, -6.68, 26.97], [-2.72, -1.22, 27.91], [-8.13, -6.98, 28.6], [-2.92, -3.72, 28.76], [-8.36, -4.91, 29.73], [-3.19, -7.67, 50.36], [-9.18, -9.77, 49.84], [-7.98, -7.67, 47.81], [-3.18, -7.67, 45.77], [-9.19, -9.77, 45.16], [-3.17, -7.67, 43.42], [-9.18, -9.77, 42.81], [-7.98, -7.67, 40.79], [-3.18, -7.67, 38.77], [-9.19, -9.77, 38.16], [-3.17, -7.67, 36.42], [-9.21, -9.79, 35.83], [-8.1, -7.78, 33.84], [-3.3, -7.72, 31.49], [-9.26, -9.67, 31.2], [-6.79, -9.77, 50.36], [-1.97, -1.35, 49.84], [-4.38, -9.77, 47.81], [-6.78, -9.77, 45.77], [-1.98, -1.36, 45.16], [-6.77, -9.77, 43.42], [-1.97, -1.36, 42.81], [-4.38, -9.77, 40.79], [-6.78, -9.77, 38.77], [-1.98, -1.36, 38.16], [-6.77, -9.77, 36.42], [-1.97, -1.34, 35.82], [-4.4, -9.74, 33.79], [-6.86, -9.81, 31.68], [-1.93, -1.21, 31.26], [-3.19, -3.46, 50.36], [-1.97, -5.56, 49.84], [-7.98, -3.46, 47.81], [-3.18, -3.46, 45.77], [-1.98, -5.57, 45.16], [-3.17, -3.46, 43.42], [-1.97, -5.57, 42.81], [-7.98, -3.46, 40.79], [-3.18, -3.46, 38.77], [-1.98, -5.57, 38.16], [-3.17, -3.46, 36.42], [-1.98, -5.57, 35.83], [-7.86, -3.46, 33.74], [-2.98, -3.16, 31.82], [-2.04, -5.69, 31.21], [-6.79, -1.36, 50.36], [-5.58, -3.46, 49.84], [-4.38, -1.36, 47.81], [-6.78, -1.36, 45.77], [-5.58, -3.46, 45.16], [-6.77, -1.36, 43.42], [-5.57, -3.46, 42.81], [-4.38, -1.36, 40.79], [-6.78, -1.36, 38.77], [-5.58, -3.46, 38.16], [-6.77, -1.36, 36.42], [-5.57, -3.46, 35.82], [-4.39, -1.31, 33.81], [-6.75, -1.12, 31.67], [-5.14, -2.62, 30.81], [-6.79, -5.57, 50.36], [-5.58, -7.67, 49.84], [-4.38, -5.56, 47.81], [-6.78, -5.57, 45.77], [-5.58, -7.67, 45.16], [-6.77, -5.57, 43.42], [-5.57, -7.67, 42.81], [-4.38, -5.57, 40.79], [-6.78, -5.57, 38.77], [-5.58, -7.67, 38.16], [-6.77, -5.57, 36.42], [-5.57, -7.69, 35.82], [-4.35, -5.52, 33.73], [-6.79, -5.96, 32.06], [-5.72, -7.83, 31.39]], "relaxed_positions_A": [[-4.5, -10.05, 7.24], [-6.3, -9.04, 8.51], [-4.5, -1.59, 8.52], [-6.31, -6.6, 9.0], [-6.3, -1.27, 10.12], [-4.5, -6.89, 10.58], [-6.3, -3.63, 10.7], [-4.5, -9.26, 11.31], [-4.5, -3.94, 12.3], [-6.3, -8.91, 12.89], [-4.5, -1.59, 13.0], [-6.3, -6.56, 13.55], [-6.3, -1.3, 14.6], [-4.5, -6.85, 15.15], [-6.3, -3.66, 15.21], [-4.5, -9.22, 15.76], [-4.5, -3.96, 16.8], [-6.3, -8.92, 17.35], [-4.5, -1.59, 17.41], [-6.3, -6.56, 17.96], [-6.3, -1.3, 19.01], [-4.5, -6.85, 19.56], [-6.3, -3.66, 19.62], [-4.5, -9.22, 20.17], [-4.5, -3.96, 21.21], [-6.3, -8.92, 21.76], [-4.5, -1.59, 21.82], [-6.3, -6.56, 22.37], [-6.3, -1.3, 23.42], [-4.51, -6.87, 23.98], [-6.31, -3.66, 24.09], [-4.49, -9.23, 24.62], [-4.52, -3.98, 25.68], [-6.34, -9.0, 26.23], [-4.5, -1.53, 26.2], [-6.2, -6.72, 27.05], [-6.34, -1.41, 27.78], [-4.42, -7.29, 28.52], [-6.35, -3.75, 27.88], [-5.16, -4.23, 29.75], [-8.1, -10.05, 7.24], [-9.9, -9.04, 8.51], [-0.9, -1.59, 8.52], [-2.7, -6.6, 9.0], [-2.7, -1.27, 10.12], [-8.11, -6.89, 10.58], [-2.7, -3.63, 10.7], [-8.1, -9.26, 11.31], [-8.1, -3.94, 12.3], [-9.9, -8.91, 12.89], [-0.9, -1.59, 13.0], [-2.7, -6.56, 13.55], [-2.7, -1.3, 14.6], [-8.1, -6.85, 15.15], [-2.7, -3.66, 15.21], [-8.1, -9.22, 15.76], [-8.1, -3.96, 16.8], [-9.91, -8.92, 17.35], [-0.9, -1.59, 17.41], [-2.7, -6.56, 17.96], [-2.7, -1.3, 19.01], [-8.1, -6.85, 19.56], [-2.7, -3.66, 19.62], [-8.1, -9.22, 20.17], [-8.1, -3.96, 21.21], [-9.91, -8.92, 21.76], [-0.9, -1.59, 21.82], [-2.7, -6.56, 22.37], [-2.7, -1.3, 23.42], [-8.1, -6.86, 23.97], [-2.73, -3.64, 23.97], [-8.11, -9.23, 24.56], [-8.19, -4.02, 25.56], [-9.87, -8.99, 26.17], [-0.96, -1.58, 26.22], [-2.78, -6.7, 26.95], [-2.73, -1.1, 27.73], [-8.13, -7.0, 28.6], [-2.92, -3.7, 28.72], [-8.37, -4.9, 29.68], [-3.19, -7.65, 50.33], [-9.18, -9.75, 49.81], [-7.98, -7.65, 47.78], [-3.18, -7.65, 45.74], [-9.19, -9.76, 45.13], [-3.18, -7.65, 43.39], [-9.18, -9.76, 42.78], [-7.98, -7.65, 40.76], [-3.18, -7.65, 38.74], [-9.19, -9.76, 38.13], [-3.18, -7.65, 36.39], [-9.21, -9.77, 35.78], [-8.1, -7.73, 33.8], [-3.3, -7.68, 31.47], [-9.27, -9.66, 31.2], [-6.79, -9.76, 50.33], [-1.98, -1.34, 49.81], [-4.38, -9.76, 47.78], [-6.79, -9.76, 45.74], [-1.99, -1.34, 45.13], [-6.78, -9.76, 43.39], [-1.98, -1.34, 42.78], [-4.38, -9.76, 40.76], [-6.79, -9.76, 38.74], [-1.99, -1.34, 38.13], [-6.78, -9.76, 36.39], [-1.97, -1.32, 35.77], [-4.41, -9.73, 33.77], [-6.87, -9.78, 31.68], [-1.94, -1.2, 31.26], [-3.19, -3.45, 50.33], [-1.98, -5.55, 49.81], [-7.98, -3.45, 47.78], [-3.18, -3.45, 45.74], [-1.99, -5.55, 45.13], [-3.18, -3.45, 43.39], [-1.98, -5.55, 42.78], [-7.98, -3.45, 40.76], [-3.18, -3.45, 38.74], [-1.99, -5.55, 38.13], [-3.18, -3.45, 36.39], [-1.98, -5.55, 35.78], [-7.88, -3.44, 33.71], [-3.0, -3.16, 31.78], [-2.08, -5.62, 31.16], [-6.79, -1.34, 50.33], [-5.58, -3.44, 49.81], [-4.38, -1.34, 47.78], [-6.79, -1.34, 45.74], [-5.59, -3.45, 45.13], [-6.78, -1.34, 43.39], [-5.58, -3.45, 42.78], [-4.38, -1.34, 40.76], [-6.79, -1.34, 38.74], [-5.59, -3.45, 38.13], [-6.78, -1.34, 36.39], [-5.57, -3.44, 35.78], [-4.4, -1.31, 33.77], [-6.77, -1.12, 31.62], [-5.17, -2.66, 30.76], [-6.79, -5.55, 50.33], [-5.58, -7.65, 49.81], [-4.38, -5.55, 47.78], [-6.79, -5.55, 45.74], [-5.59, -7.65, 45.13], [-6.78, -5.55, 43.39], [-5.58, -7.65, 42.78], [-4.38, -5.55, 40.76], [-6.79, -5.55, 38.74], [-5.59, -7.65, 38.13], [-6.78, -5.55, 36.39], [-5.58, -7.67, 35.78], [-4.34, -5.5, 33.71], [-6.76, -5.9, 32.01], [-5.72, -7.79, 31.39]], "largest_force_eV_per_A": 0.072}, "run_times": ["structure search with the learned potential PET-MAD and D3 (155 atoms): 518 s on 16 vCPUs (AMD EPYC).", "r²SCAN+rVV10 potentials and edges of a bulk crystal in our DFT code, 2 runs (5 to 8 atoms): 5 to 6 s each on 16 vCPUs (AMD EPYC, Intel Xeon).", "HSE06 band edges of a bulk crystal in our DFT code, 2 runs (5 to 8 atoms): 6 to 7 s each on 16 vCPUs (AMD EPYC).", "r²SCAN+rVV10 relaxation of a slab in our DFT code, 3 runs (75 to 155 atoms): 167 to 827 s each on 16 vCPUs (AMD EPYC, Intel Xeon).", "r²SCAN+rVV10 single point of a slab in our DFT code, 3 runs (75 to 155 atoms): 67 to 199 s each on 16 vCPUs (AMD EPYC, Intel Xeon)."]}